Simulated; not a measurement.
{"series": "Adsorption of EtOH on monoclinic ZrO₂(001)", "what_changes": "how the surface is ended", "about": "These values are gathered from the members' own records, and the series may have further members that aren't given here. A pair of members is compared in the methods that have both. The methods disagree on it if two put it in opposite orders, each by more than any stated margin, and it's otherwise too close to tell if one is within that margin. Signs are counted likewise. A percentage is null where the mean size is within the margin. Agreement between methods doesn't show that they're right.", "quantities": [{"quantity": "adsorption energy, in eV", "methods_and_checks": ["Plane-wave PAW DFT, with one adsorbate in a periodic slab's cell. A learned potential proposed the poses, r²SCAN+rVV10 relaxed the best, and the other functionals took its lowest structure, which they relaxed again on metals and left as it was elsewhere, so another form may be lower in them. Each value is for the lowest structure found in which the adsorbate stays whole, counted from the clean slab and the free adsorbate, and is negative for binding. A member that reacted in every start, or in effect in its lowest structure, is missing. Reactions weren't searched for and no barrier was calculated, so a member with no remark on a lower product may be only metastable too. Members can also differ in their cell, as each one's coverage shows, and unlike surfaces in their slab's thickness and in how fully they're ended."], "members": [{"member": "bare monoclinic ZrO₂(001)", "note": "0.9 per nm²; O bonded to the surface's Zr at 2.35 Å, hydrogen-bonded; counted from a metastable form of the clean slab; the search also met a lower product of a reaction, at -2.70 eV in r²SCAN+rVV10", "r²SCAN+rVV10": -1.78, "rev-vdW-DF2": -1.57, "RPBE-D3": -1.29, "HSE06-D3": -1.71, "ωB97M-V": -1.8}, {"member": "fluorinated monoclinic ZrO₂(001), with 7.5 bridging F per nm²", "note": "0.9 per nm²; O bonded to the surface's Zr at 2.27 Å, hydrogen-bonded; its class is unchecked against measurements", "r²SCAN+rVV10": -1.49, "rev-vdW-DF2": -1.31, "RPBE-D3": -1.18, "HSE06-D3": -1.42, "ωB97M-V": -1.51}, {"member": "hydroxylated monoclinic ZrO₂(001), with 7.5 bridging OH per nm²", "note": "0.9 per nm²; O bonded to the surface's Zr at 2.40 Å, hydrogen-bonded; its class is unchecked against measurements", "r²SCAN+rVV10": -1.15, "rev-vdW-DF2": -1.0, "RPBE-D3": -0.9, "HSE06-D3": -1.07, "ωB97M-V": -1.16}], "agreement": {"margin": 0.05, "all methods": {"on_each_member's_sign": {"agree": 3, "disagree": 0}, "on_each_pair's_order": {"agree": 3, "disagree": 0}}, "rev-vdW-DF2 against r²SCAN+rVV10": {"on_each_member's_sign": {"agree": 3, "disagree": 0}, "on_each_pair's_order": {"agree": 3, "disagree": 0}, "mean_difference": 0.18, "mean_absolute_difference_as_percent_of_the_mean_size": 12.2, "mean_absolute_difference_in_changes_between_members_as_percent_of_their_mean_size": 9.5}, "RPBE-D3 against r²SCAN+rVV10": {"on_each_member's_sign": {"agree": 3, "disagree": 0}, "on_each_pair's_order": {"agree": 3, "disagree": 0}, "mean_difference": 0.35, "mean_absolute_difference_as_percent_of_the_mean_size": 23.8, "mean_absolute_difference_in_changes_between_members_as_percent_of_their_mean_size": 38.1}, "HSE06-D3 against r²SCAN+rVV10": {"on_each_member's_sign": {"agree": 3, "disagree": 0}, "on_each_pair's_order": {"agree": 3, "disagree": 0}, "mean_difference": 0.0733, "mean_absolute_difference_as_percent_of_the_mean_size": 5.0, "mean_absolute_difference_in_changes_between_members_as_percent_of_their_mean_size": 1.6}, "ωB97M-V against r²SCAN+rVV10": {"on_each_member's_sign": {"agree": 3, "disagree": 0}, "on_each_pair's_order": {"agree": 3, "disagree": 0}, "mean_difference": -0.0167, "mean_absolute_difference_as_percent_of_the_mean_size": 1.1, "mean_absolute_difference_in_changes_between_members_as_percent_of_their_mean_size": 1.6}}}]}